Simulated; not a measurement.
{"formula": "FrLaMnSe3", "space_group": "Cmcm", "property": "effective masses", "method": {"name": "r²SCAN+rVV10 without spin–orbit coupling or phonons, as the bare bands' conductivity masses, averaged over each edge's carriers at 300 K", "program": "The DFT code and BoltzTraP2 26.3.1"}, "notes": ["A carrier's mass is the harmonic mean over directions.", "The distance to the next band is the least at one k-point, among the states within 0.1 eV of the edge.", "The masses are averaged over magnetic domains.", "Spin–orbit coupling on its heavy atoms can change the masses markedly.", "The moments are held in their order, which a real crystal may have lost at 300 K. Another order, even of nearly the same energy, can halve or double a heavy mass.", "The remaining notes are on the crystal's structure and ground state.", "Nearly all the compounds of Fr from which the hull is built are copies of like elements' compounds, so a missing competing phase is likelier than usual.", "Without a U, the gap in r²SCAN+rVV10 of a compound with moments on an open d shell can be several times too narrow.", "r²SCAN+rVV10 can choose the wrong magnetic order, or give one to a crystal that really has none."], "caution": "Some of these results are doubtful; see the notes after them.", "structure": {"cell": {"a": 4.37, "b": 15.916, "c": 11.599}, "sites": [["Fr", "4c", 0, 0.2615, 0.25], ["La", "4a", 0, 0, 0], ["Mn", "4c", 0, 0.5406, 0.25], ["Se", "4c", 0, 0.9507, 0.25], ["Se", "8f", 0, 0.379, 0.5654]], "relaxed_in": "r²SCAN+rVV10", "starting_structure": "a guess, made by putting other elements into another crystal's structure, with its cell estimated from like compounds, by learned potentials and a fit to DFT's volumes"}, "values": {"electron_mass_mₑ": 2.7, "electron_masses_by_direction_mₑ": {"along c": 1.3, "along a": 3.3, "along b": 17}, "electron_density_of_states_mass_mₑ": 3.0, "effective_density_of_conduction_states_at_300_K_per_cm3": 1.3e+20, "distance_to_the_next_conduction_band_of_its_spin_eV": 0.08, "hole_mass_mₑ": 3.1, "hole_masses_by_direction_mₑ": {"along a": 1.7, "along c": 4.4, "along b": 6.9}, "hole_density_of_states_mass_mₑ": 4.8, "effective_density_of_valence_states_at_300_K_per_cm3": 2.6e+20, "distance_to_the_next_valence_band_of_its_spin_eV": 0.0}, "ground_state": {"method": "r²SCAN+rVV10", "program": "dft", "energy_above_hull_meV_per_atom": 18, "magnetic_order": "antiferromagnetic"}, "notes_on_the_results": {"notes": ["The magnetic cell is twice as large as the crystal's primitive cell. That folds the bands, so the next band can be the same one, brought from another wavevector."], "on_the_method": {"known_error": "We have no test on magnets or on bands as narrow as its holes', whose masses depend strongly on the functional, and whose real carriers often hop as small polarons."}}, "run_times": {"this_property": ["r²SCAN+rVV10 single point with band energies, 7 runs (24 atoms, 60 k-points, spin-polarised): from 2.1 min (bands at 2 k-points) to 16 min (bands at 320 k-points) on 16 vCPUs (Intel Xeon), summing to 60 min.", "BoltzTraP2, band interpolation and Boltzmann transport (24 atoms, 24 bands, 649 irreducible k-points): 16 s on 4 vCPUs (Intel Xeon).", "Together these used 16 vCPU-hours."]}}